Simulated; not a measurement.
{"reaction": "Si(OCH3)4 + BH3 → SiH(OCH3)3 + BH2OCH3", "what": "Exchange of ligands in the gas: CH3O on Si changes places with H on the B of BH3.", "about": "One reaction of two uncharged molecules in the gas. The first is a precursor for atomic layer or chemical vapour deposition, a fragment of one or the product of its earlier exchanges, and the other a co-reactant, etchant, by-product or radical that it may meet. Such reactions run where doses overlap, and are only analogues of those on a surface. The reaction was listed by rule, so the same pair may react faster in another way, and its molecules may never have been made. Each is taken as a monomer, though some, such as BH3 and many of Al's, dimerise. Formulas show which atoms are joined, and no multiple bonds.", "method": {"program": "PySCF 2.15.1, in Gaussian basis sets with density fitting. Elements beyond Kr have scalar-relativistic core potentials, and lighter ones no relativity.", "search": "The learned potential OrbMol-v2 searched each molecule's shapes, conformers and spins. It sought the path from random guesses with the bonds half made, and by drawing the free molecules together, and followed each saddle down on both sides. Isomers of one complex are taken to interconvert freely.", "structures": "The lowest few forms of each molecule and the lowest path's saddles were relaxed in ωB97X-D3(BJ), in def2-TZVP with def2-SVP on C and H. So were that path's intermediates, and the reactants' complex and the deepest one where the potential binds them by over 34 kJ/mol, in one whole spin. That functional also gave the harmonic vibrations (by finite differences), the dipoles, the Mayer bond orders and the Hirshfeld charges, whose free atoms are spherical, spin-restricted Hartree–Fock ones.", "energies": "Single points on those structures in def2-TZVPD, with no counterpoise correction. ωB97M-V is the main method, and each molecule has the spin that is lowest in it. Open shells are unrestricted, and so is a singlet saddle, pair's complex or molecule with a partly filled d shell, where ωB97X-D3(BJ) finds that lower. Those states were tested for stability only in that functional, from which the others start. The d⁰ molecules of Cr, Ru and Os were tested too, unless a doubt says otherwise, but are taken as open shells only where all four functionals prefer that by 8 kJ/mol or more, since exact exchange favours it. Other singlet molecules are restricted and untested. r²SCAN has no exact exchange, and usually puts barriers too low. Spin–orbit coupling is left out, but for the levels of free O, OH and halogen atoms, which are from separate first-order PBE0 runs in our DFT code.", "CCSD(T)": "On restricted Hartree–Fock orbitals with a frozen core, in def2-TZVPP, plus MP2's change on going to def2-QZVPP. It isn't extrapolated to a complete basis. Transition metals' outer s and p shells, and the d shells of Ga to Br and In to I, are correlated in these valence bases with no counterpoise correction, which overbinds their saddles and complexes (by up to 26 kJ/mol, or 39%, in a few tests in MP2).", "thermal_terms": "Ideal gases at 1 bar, of rigid rotors with unscaled harmonic vibrations, each in one conformer. The entropy of modes under about 100 cm⁻¹ is damped by Grimme's formula. All the methods share these terms.", "rates": "Transition-state theory from the free reactants over each saddle, with Eckart's tunnelling. That is in series with their meeting, as hard spheres 5 Å across, and with the products' parting, by detailed balance with such a meeting (or for a single product, with its falling apart at kT/h). They're forward rates, in the limit of high pressure, with any complex in a steady state. An error of 10 kJ/mol changes one eightfold at 300 °C. The shared entropies' error can be tenfold too, and isn't in the spread."}, "known_errors": ["Against measurements on small molecules, ωB97M-V missed three of our five marks. Its reaction enthalpies are off by 7 kJ/mol on average (8%) in 27 cases with no transition metal, which passed, and by 20 (24%) in 14 with one, which missed. Its 16 rates of abstraction are off threefold on average, which passed. Its 12 other rates are off twentyfold, and their changes between like cases by 106%, which missed. The worst are its only two of transition metals: Ti(NMe2)4 with NH3 is ten million times too slow, for no known reason, and Fe(CO)4 with H2, which changes spin, 20,000 times too fast. Its 20 activation energies are off by 7 kJ/mol (42%), which missed. In that order CCSD(T), which lacks that Ti case, is off by 6%, 16%, elevenfold, eightfold and 21%. Four more cases have no calculated rate. Nearly all the rates are of silanes and germanes, and none is of Mo, W, Ru, Rh or Ir, nor of an exchange between centres, a silylation, an addition to an oxo or a transfer of O.", "In 47 random cases with a rate, most of them small, a separate search from other random starts gave one over ten times higher in 1 (2%), by 300,000 times, and over ten times lower in 2.", "DFT refines only the potential's lowest saddle for a stage, unless that fails. "], "molecules": {"Si(OCH3)4": {"spin": "singlet", "reacting_bonds": ["Si–O 1.63 Å, order 1.21"], "charges_e": ["Si +0.55"], "dipole_D": 0.01, "symmetry_number": 2}, "BH3": {"spin": "singlet", "reacting_bonds": ["B–H 1.20 Å, order 0.98"], "charges_e": ["B +0.18"], "dipole_D": 0.0, "symmetry_number": 6}, "SiH(OCH3)3": {"spin": "singlet", "reacting_bonds": ["Si–H 1.48 Å, order 0.97"], "charges_e": ["Si +0.50"], "dipole_D": 1.43, "symmetry_number": 1}, "BH2OCH3": {"spin": "singlet", "reacting_bonds": ["B–O 1.34 Å, order 1.38"], "charges_e": ["B +0.19"], "dipole_D": 1.76, "symmetry_number": 1}}, "reaction_enthalpy_at_298_K_kJ_mol": {"ωB97M-V": -32.9, "PW6B95-D3(BJ)": -40.3, "PBE0-D3(BJ)": -39.9, "r²SCAN-D4": -35.4, "CCSD(T)": -30.5, "range": "9.8 kJ/mol, 27% of their mean size", "signs": "agree"}, "of_which_zero_point_kJ_mol": 7.8, "reaction_entropy_at_298_K_J_mol_K": 34.1, "ωB97M-V_reaction_free_energy_at_1_bar_kJ_mol": {"100 °C": -46.1, "200 °C": -49.9, "300 °C": -53.7, "400 °C": -57.6}, "paths": [{"whole_spin": "singlet", "tries": 272, "path": "The lowest found. A lower one may exist.", "stages": [{"imaginary_mode_cm-1": "185i", "enthalpy_over_the_free_reactants_at_298_K_kJ_mol": {"ωB97M-V": 6.5, "PW6B95-D3(BJ)": -5.3, "PBE0-D3(BJ)": -6.5, "r²SCAN-D4": -5.1, "range": "13.0 kJ/mol, of values near zero", "signs": "differ"}, "of_which_zero_point_kJ_mol": 17.5, "entropy_at_298_K_J_mol_K": -169.8, "parting": ["Si–O 2.29 Å, order 0.26", "B–H 1.44 Å, order 0.38"], "forming": ["Si–H 1.56 Å, order 0.58", "B–O 1.44 Å, order 0.90"], "other_bonds_between_the_two": ["Si–B 2.40 Å, order 0.23"], "charge_on_the_first_reactants_atoms_e": 0.11, "structure_Å": "C 0.00 0.00 0.00; H -0.46 -0.89 0.45; H -0.34 0.89 0.55; H -0.31 0.08 -1.05; O 1.41 -0.10 0.02; Si 2.49 0.12 1.20; O 3.94 0.05 0.43; C 4.28 -1.04 -0.41; H 4.13 -2.01 0.10; H 3.66 -1.03 -1.33; H 5.34 -0.95 -0.69; O 0.78 -0.29 2.66; C 0.69 0.47 3.86; H 1.69 0.65 4.30; H 0.07 -0.07 4.60; H 0.23 1.44 3.63; O 2.54 1.53 2.01; C 3.62 2.46 1.90; H 4.57 2.00 2.21; H 3.38 3.31 2.56; H 3.73 2.82 0.87; B 1.55 -1.51 2.70; H 2.80 -1.12 2.10; H 2.02 -1.85 3.76; H 1.19 -2.36 1.93"}], "lowest_complexes_found": [{"what": "the reactants' complex", "enthalpy_over_the_free_reactants_at_298_K_kJ_mol": {"ωB97M-V": -77.3, "PW6B95-D3(BJ)": -80.7, "PBE0-D3(BJ)": -80.8, "r²SCAN-D4": -80.2, "range": "3.5 kJ/mol, 4% of their mean size", "signs": "agree"}, "entropy_at_298_K_J_mol_K": -149.4, "parting": ["Si–O 1.68 Å, order 0.93", "B–H 1.21 Å, order 0.94"], "forming": ["Si–H 2.68 Å, order 0.03", "B–O 1.64 Å, order 0.51"], "charge_on_the_first_reactants_atoms_e": 0.33}]}], "rates": {"°C": [100, 200, 300, 400], "log10_rate_constant_cm3_per_molecule_and_s": {"ωB97M-V": [-16.1, -15.6, -15.3, -15.0], "PW6B95-D3(BJ)": [-14.4, -14.3, -14.2, -14.0], "PBE0-D3(BJ)": [-14.3, -14.2, -14.1, -14.0], "r²SCAN-D4": [-14.5, -14.3, -14.2, -14.1], "range": [1.8, 1.4, 1.2, 1.0]}, "ωB97M-V_log10_chance_per_collision": [-6.9, -6.4, -6.1, -5.9], "ωB97M-V_limited_at_300_°C_by": "a saddle", "ωB97M-V_tunnelling_factor_at_the_highest_saddle": [1.0, 1.0, 1.0, 1.0]}, "doubts": ["Some of these results are doubtful; see the notes after them."], "notes_on_the_results": {"doubts": ["Its highest saddle lies below the free reactants in electronic energy, where transition-state theory overstates the rate. No barrier was sought on the way into the complex before it."]}, "run_times": ["search over shapes, conformers and spins, with the learned potential OrbMol-v2, 4 runs (4 to 21 atoms): 12 to 131 s each on 4 vCPUs (AMD EPYC).", "ωB97X-D3(BJ) relaxations and vibrations, and single points in four functionals, in PySCF, 2 runs (17 to 21 atoms): 657 to 1,217 s each on 8 vCPUs (AMD EPYC, Intel Xeon).", "ωB97X-D3(BJ) relaxations and vibrations, and single points in four functionals, in PySCF, 2 runs (4 to 8 atoms): 14 to 82 s each on 4 vCPUs (AMD EPYC).", "search for a reaction's path, with the learned potential OrbMol-v2, 2 runs (25 atoms): 869 to 1,513 s each on 16 vCPUs (AMD EPYC, Intel Xeon).", "ωB97X-D3(BJ) saddle search and vibrations, and single points in four functionals, in PySCF (25 atoms): 1,213 s on 16 vCPUs (AMD EPYC).", "ωB97X-D3(BJ) relaxation of a complex, its vibrations, and single points in four functionals, in PySCF (25 atoms): 1,483 s on 16 vCPUs (Intel Xeon).", "CCSD(T) in a triple-zeta basis, and MP2 in that and a quadruple-zeta one, in PySCF (21 atoms): 3,160 s on 32 vCPUs (AMD EPYC).", "CCSD(T) in a triple-zeta basis, and MP2 in that and a quadruple-zeta one, in PySCF, 2 runs (4 to 8 atoms): 5 to 63 s each on 4 vCPUs (AMD EPYC).", "CCSD(T) in a triple-zeta basis, and MP2 in that and a quadruple-zeta one, in PySCF (17 atoms): 2,056 s on 16 vCPUs (Intel Xeon)."]}